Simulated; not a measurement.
{"series": "Adsorption of the compounds SiX4 on Si(100)-(2×1), with one H on each dimer atom", "what_changes": "the ligands", "about": "These values are gathered from the members' own records, and the series may have further members that aren't given here. A pair of members is compared in the methods that have both. The methods disagree on it if two put it in opposite orders, each by more than any stated margin, and it's otherwise too close to tell if one is within that margin. Signs are counted likewise. A percentage is null where the mean size is within the margin. Agreement between methods doesn't show that they're right.", "quantities": [{"quantity": "adsorption energy, in eV", "methods_and_checks": ["Plane-wave PAW DFT, with one adsorbate in a periodic slab's cell. A learned potential proposed the poses, r²SCAN+rVV10 relaxed the best, and the other functionals took its lowest structure, which they relaxed again on metals and left as it was elsewhere, so another form may be lower in them. Each value is for the lowest structure found in which the adsorbate stays whole, counted from the clean slab and the free adsorbate, and is negative for binding. A member that reacted in every start, or in effect in its lowest structure, is missing. Reactions weren't searched for and no barrier was calculated, so a member with no remark on a lower product may be only metastable too. Members can also differ in their cell, as each one's coverage shows, and unlike surfaces in their slab's thickness and in how fully they're ended."], "members": [{"member": "SiH4", "note": "0.8 per nm²; no bond to the surface; its class is unchecked against measurements", "r²SCAN+rVV10": -0.19, "rev-vdW-DF2": -0.2, "RPBE-D3": -0.18, "HSE06-D3": -0.3, "ωB97M-V": -0.27}, {"member": "SiF4", "note": "0.8 per nm²; no bond to the surface; its class is unchecked against measurements", "r²SCAN+rVV10": -0.25, "rev-vdW-DF2": -0.19, "RPBE-D3": -0.17, "HSE06-D3": -0.27, "ωB97M-V": -0.27}, {"member": "SiCl4", "note": "0.8 per nm²; no bond to the surface; its class is unchecked against measurements", "r²SCAN+rVV10": -0.3, "rev-vdW-DF2": -0.3, "RPBE-D3": -0.29, "HSE06-D3": -0.46, "ωB97M-V": -0.4}, {"member": "SiBr4", "note": "0.8 per nm²; no bond to the surface; its class is unchecked against measurements", "r²SCAN+rVV10": -0.36, "rev-vdW-DF2": -0.36, "RPBE-D3": -0.39, "HSE06-D3": -0.58, "ωB97M-V": -0.47}, {"member": "SiI4", "note": "0.8 per nm²; no bond to the surface; its class is unchecked against measurements", "r²SCAN+rVV10": -0.45, "rev-vdW-DF2": -0.46, "RPBE-D3": -0.5, "HSE06-D3": -0.77, "ωB97M-V": -0.6}, {"member": "SiMe4", "note": "0.8 per nm²; no bond to the surface; its class is unchecked against measurements", "r²SCAN+rVV10": -0.28, "rev-vdW-DF2": -0.29, "RPBE-D3": -0.3, "HSE06-D3": -0.39, "ωB97M-V": -0.36}, {"member": "Si(OEt)4", "note": "0.8 per nm²; no bond to the surface; its class is unchecked against measurements", "r²SCAN+rVV10": -0.56, "rev-vdW-DF2": -0.56, "RPBE-D3": -0.57, "HSE06-D3": -0.71, "ωB97M-V": -0.69}], "agreement": {"margin": 0.05, "all methods": {"on_each_member's_sign": {"agree": 7, "disagree": 0}, "on_each_pair's_order": {"agree": 16, "disagree": 1, "too_close_to_tell": 4}}, "rev-vdW-DF2 against r²SCAN+rVV10": {"on_each_member's_sign": {"agree": 7, "disagree": 0}, "on_each_pair's_order": {"agree": 17, "disagree": 0, "too_close_to_tell": 4}, "mean_difference": 0.00429, "mean_absolute_difference_as_percent_of_the_mean_size": 3.8, "mean_absolute_difference_in_changes_between_members_as_percent_of_their_mean_size": 15.1}, "RPBE-D3 against r²SCAN+rVV10": {"on_each_member's_sign": {"agree": 7, "disagree": 0}, "on_each_pair's_order": {"agree": 17, "disagree": 0, "too_close_to_tell": 4}, "mean_difference": -0.00143, "mean_absolute_difference_as_percent_of_the_mean_size": 8.8, "mean_absolute_difference_in_changes_between_members_as_percent_of_their_mean_size": 31.4}, "HSE06-D3 against r²SCAN+rVV10": {"on_each_member's_sign": {"agree": 7, "disagree": 0}, "on_each_pair's_order": {"agree": 16, "disagree": 1, "too_close_to_tell": 4}, "mean_difference": -0.156, "mean_absolute_difference_as_percent_of_the_mean_size": 45.6, "mean_absolute_difference_in_changes_between_members_as_percent_of_their_mean_size": 73.6}, "ωB97M-V against r²SCAN+rVV10": {"on_each_member's_sign": {"agree": 7, "disagree": 0}, "on_each_pair's_order": {"agree": 17, "disagree": 0, "too_close_to_tell": 4}, "mean_difference": -0.0957, "mean_absolute_difference_as_percent_of_the_mean_size": 28.0, "mean_absolute_difference_in_changes_between_members_as_percent_of_their_mean_size": 32.7}}}]}